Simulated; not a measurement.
{"material": "I4/mcm TiSb₂(110) on P6₃mc MgTe(10-10)", "family": "metals on semiconductors and insulators", "design": {"substrate": "MgTe", "film": "TiSb2", "fit": 1}, "method": "One abrupt interface between two stoichiometric slabs in vacuum, at 0 K, with the film strained to the substrate. Indices are on the axes of each space group's standard setting. Each crystal was relaxed beforehand in r²SCAN+rVV10 in VASP. The learned potential PET-MAD ranked its faces and endings, and with D3 chose the arrangement, and but for magnetic metals and some other magnets set the film's thinning and inner displacements and each slab's far face, which DFT holds as they are. r²SCAN+rVV10 in our DFT code (PAW, 480 eV, dipole correction) relaxed up to 6 Å on each side of the interface, and the same atoms of each slab alone, for up to three pairs of endings. The values are those of the pair with the highest work of separation less the cost of its two cuts, which is the potential's less what the bare slabs gain in DFT. Band edges are those of the unstrained bulk crystals in HSE06, plus any spin–orbit shift from r²SCAN in VASP, lined up by the atoms' potentials in each slab's middle, and followed to the interface along any field there.", "check_against_measurements": {"summary": "The barriers were compared with published measurements on 249 pairs, whatever face was measured and with a pair's two barriers related by its measured gap, and were 0.45 eV off for electrons and 0.53 for holes (root mean square), with the largest misses on wide gaps. Their differences between two substrates under one metal beat predicting none, though for electrons only narrowly without the gaps of over 5 eV, but those between two metals on one substrate didn't: they were 0.44 eV off against 0.38, though 70% of those measured at 0.2 eV or more had the right sign. The works were compared with those of 62 pairs, mostly from liquid drops on ceramics or glass and then raised by 28% (the median by which the solid metals' calculated surface energies exceed their liquids' measured surface tensions), and were 0.76 J/m² too high on average, most of all on nitrides, SiC and diamond, and their differences were worse than predicting none (1.04 against 0.54 J/m²). The dipole is unchecked. Where two metals' barriers were calculated to differ by 0.65 eV or more, the measured difference was typically a third of that, so a ranking of metals is the calculation's, and may not hold in real contacts. The 25 electron barriers that were calculated at 0.6 eV or less, with 1.5 eV or more for holes, were 0.5 eV too low on average. About a fifth of the library was added after this comparison: most of its magnets, ordered alloys and semimetals, every crystal of over 24 atoms, and those with Pr, Nd or a noble gas. Eleven electron barriers with those metals, seven of them Cr's, were then 0.77 eV off, or 0.43 without Cr on BN, which was 2.2 eV too low. Three more were stopped unfinished.", "properties": {"electron barrier": {"bar": "missed, with an error in a change of substrate of 0.63 eV, against a bar of 0.40 and 1.31 for predicting no change", "least_change_taken_as_resolved": "0.65 eV"}, "hole barrier": {"bar": "missed, with an error in a change of substrate of 0.80 eV, against a bar of 0.40 and 1.71 for predicting no change", "least_change_taken_as_resolved": "0.8 eV"}}, "failed": {"a barrier's change between two metals on one substrate": "an error of 0.44 eV, against a bar of 0.40 and 0.38 for predicting no change", "work of separation": "an error in a change of 1.04 J/m², against a bar of 0.45 and 0.54 for predicting no change"}}, "known_limit": "Against measurements of liquid metals on crystals with a gap, this method's works of separation did worse than predicting no change. They are those of ideal, clean faces, and can be many times the measured ones, above all on diamond, SiC and nitrides.", "warnings": ["Nothing tests how far the two crystals would react in time, or whether this interface could be grown. Other faces, endings or oxygen contents can give very different values."], "substrate": {"formula": "MgTe", "space_group": "P6_3mc", "lattice_lengths_A": [4.554, 4.554, 7.436], "face": "(10-10)", "cells_in_the_ending": 1, "outer_planes_before_relaxing": "MgTe, MgTe at 1.3 Å", "on_the_relaxed_bare_face": "each element's outermost atom lies at a depth of 0.0 Å for Te and 0.9 Å for Mg", "hse06_gap_eV": 3.11, "r2scan_rvv10_gap_without_spin_orbit_coupling_eV": 3.15, "spin_orbit_coupling_included": true, "bare_ionisation_energy_eV": 6.28, "bare_electron_affinity_eV": 3.16}, "film": {"formula": "TiSb2", "space_group": "I4/mcm", "lattice_lengths_A": [6.677, 6.677, 5.785], "face": "(110)", "cells_in_the_ending": 1, "outer_planes_before_relaxing": "Sb, Ti₂ at 0.9 Å, Sb at 1.9 Å", "on_the_relaxed_bare_face": "each element's outermost atom lies at a depth of 0.0 Å for Sb and 1.2 Å for Ti", "note": "The lattice lengths are the unstrained crystal's, and the bare levels the strained film's.", "bare_work_function_eV": 4.91}, "fit": "5 cells of TiSb₂(110) on 4 of MgTe(10-10), with [1-10] along [1-210], in 135.5 Å² and 170 atoms; the film is strained by +2.8% and −3.5% in the plane and +0.1% along its normal", "values": {"electron_barrier_eV": 1.58, "hole_barrier_eV": 1.53, "work_of_separation_J_per_m2": 0.61, "shortest_distance_across_A": 2.9, "interface_dipole_eV": 0.16}, "standard_errors": {}, "definitions": {"electron_barrier_eV": "The substrate's conduction edge less the Fermi level.", "hole_barrier_eV": "The Fermi level less the substrate's valence edge.", "work_of_separation_J_per_m2": "The energy to part the interface into two relaxed slabs, with the film still strained.", "shortest_distance_across_A": "The shortest distance between an atom of the substrate and one of the film.", "interface_dipole_eV": "How far joining raises the film's levels against the substrate's, from where a common vacuum level puts them."}, "search": ["the learned potential PET-MAD, with D3's dispersion, relaxed 32 placings of 2 pairs of endings, and has a work of separation of 0.72 J/m² for this one", "MgTe ends, before relaxing and in one cell of its face, in MgTe, MgTe at 1.3 Å", "TiSb₂ ends, before relaxing and in one cell of its face, in Sb, Ti₂ at 0.9 Å, Sb at 1.9 Å"], "other_endings": ["in the same DFT with TiSb₂ ending in Sb₂, Sb at 1.4 Å, Ti₂ at 2.4 Å, which ranks 0.26 J/m² behind: electron barrier 1.76 eV, hole barrier 1.35 eV, dipole +0.08 eV and work of separation 0.38 J/m², with a bare work function of 5.00 eV for TiSb₂ and Sb–Mg nearest across (its joined cell's furthest atom, of Te, moved 0.29 Å)"], "bonding": "shortest distance across 2.90 Å (Ti–Te, the film's atom first); contacts within 1.17 times their covalent radii and 0.7 Å of both atoms' shortest: Ti–Te 3.0 per nm² at 2.90–2.91 Å, Sb–Mg 3.0 per nm² at 3.05–3.21 Å, Ti–Mg 3.0 per nm² at 3.17–3.33 Å", "structure": {"cell_A": [[-9.109, 0.0, 0.0], [-4.554, -14.872, 0.0], [0.0, 0.0, 46.08]], "symbols": "Mg Te Mg Te Mg Te Mg Te Mg Te Mg Te Mg Te Mg Te Mg Te Mg Te Mg Te Mg Te Mg Te Mg Te Mg Te Mg Te Mg Te Mg Te Mg Te Mg Te Mg Te Mg Te Mg Te Mg Te Mg Te Mg Te Mg Te Mg Te Mg Te Mg Te Mg Te Mg Te Mg Te Mg Te Mg Te Mg Te Mg Te Mg Te Mg Te Mg Te Sb Sb Sb Ti Ti Sb Sb Sb Sb Ti Ti Sb Sb Sb Sb Ti Ti Sb Sb Sb Sb Ti Ti Sb Sb Sb Sb Ti Ti Sb Sb Sb Sb Ti Ti Sb Sb Sb Sb Ti Ti Sb Sb Sb Sb Ti Ti Sb Sb Sb Sb Ti Ti Sb Sb Sb Sb Ti Ti Sb Sb Sb Sb Ti Ti Sb Sb Sb Sb Ti Ti Sb Sb Sb Sb Ti Ti Sb Sb Sb Sb Ti Ti Sb Sb Sb Sb Ti Ti Sb", "substrate_atoms": 80, "positions_from_the_learned_potential_A": [[-4.55, -7.93, 7.87], [-4.56, -3.01, 7.01], [-6.83, -3.69, 8.43], [-6.83, -6.56, 8.57], [-6.83, -7.45, 11.23], [-6.83, -2.8, 11.14], [-9.11, -3.7, 12.48], [-9.11, -6.49, 12.48], [-4.55, -7.42, 15.11], [-4.55, -2.77, 15.11], [-6.83, -3.7, 16.43], [-6.83, -6.49, 16.43], [-6.83, -7.42, 19.06], [-6.83, -2.77, 19.06], [-9.11, -3.8, 20.29], [-9.11, -6.57, 20.46], [-4.54, -7.43, 22.92], [-4.56, -2.59, 22.99], [-6.79, -3.67, 24.37], [-6.72, -6.52, 24.38], [-9.11, -7.93, 7.87], [-9.11, -3.01, 7.01], [-2.28, -3.69, 8.43], [-2.27, -6.56, 8.57], [-11.39, -7.45, 11.23], [-2.28, -2.8, 11.14], [-4.55, -3.7, 12.48], [-4.55, -6.49, 12.48], [-9.11, -7.42, 15.11], [-9.11, -2.77, 15.11], [-2.28, -3.7, 16.43], [-2.28, -6.49, 16.43], [-2.28, -7.42, 19.06], [-2.28, -2.77, 19.06], [-4.55, -3.63, 20.4], [-4.55, -6.42, 20.34], [-9.13, -7.41, 23.18], [-9.09, -2.92, 22.92], [-2.3, -3.55, 24.4], [-2.39, -6.37, 24.34], [-9.11, -0.5, 7.87], [-4.56, -10.45, 7.01], [-6.83, -11.12, 8.43], [-6.83, -13.99, 8.57], [-2.28, -0.02, 11.23], [-6.83, -10.24, 11.14], [-9.11, -11.13, 12.48], [-9.11, -13.93, 12.48], [-4.55, -14.85, 15.11], [-4.55, -10.21, 15.11], [-6.83, -11.13, 16.43], [-6.83, -13.93, 16.43], [-6.83, -14.85, 19.06], [-6.83, -10.21, 19.06], [-9.11, -11.16, 20.34], [-9.11, -13.94, 20.46], [-9.14, -0.14, 22.98], [-4.55, -10.2, 22.76], [-6.82, -10.99, 24.28], [-6.69, -13.89, 24.46], [-4.55, -0.5, 7.87], [-9.11, -10.45, 7.01], [-11.39, -11.12, 8.43], [-11.38, -13.99, 8.57], [-6.83, -0.02, 11.23], [-11.39, -10.24, 11.14], [-4.55, -11.13, 12.48], [-4.55, -13.93, 12.48], [-9.11, -14.85, 15.11], [-9.11, -10.21, 15.11], [-11.39, -11.13, 16.43], [-11.39, -13.93, 16.43], [-11.39, -14.85, 19.06], [-11.39, -10.21, 19.06], [-4.55, -11.22, 20.22], [-4.55, -13.98, 20.39], [-9.14, -14.68, 23.18], [-9.13, -10.2, 22.94], [-11.42, -11.01, 24.32], [-11.6, -13.91, 24.46], [-10.69, -7.33, 39.06], [-7.66, -7.33, 39.07], [-4.61, -7.33, 37.79], [-2.34, -5.84, 36.66], [-11.45, -8.82, 36.66], [-9.17, -7.33, 35.8], [-6.02, -7.34, 34.34], [-3.22, -7.32, 34.34], [-9.18, -7.33, 32.92], [-11.45, -8.81, 31.98], [-2.34, -5.84, 31.98], [-4.62, -7.31, 31.05], [-10.58, -7.3, 29.59], [-7.76, -7.3, 29.58], [-4.61, -7.21, 28.13], [-2.32, -5.84, 27.21], [-11.59, -8.86, 27.34], [-9.2, -7.86, 26.36], [-6.14, -4.36, 39.06], [-3.11, -4.36, 39.07], [-9.17, -4.35, 37.79], [-6.89, -2.87, 36.66], [-6.9, -5.84, 36.66], [-4.62, -4.36, 35.8], [-1.47, -4.36, 34.34], [-7.77, -4.35, 34.34], [-4.62, -4.36, 32.92], [-6.9, -5.84, 31.98], [-6.9, -2.87, 31.98], [-9.17, -4.37, 31.04], [-6.03, -4.4, 29.66], [-3.22, -4.4, 29.66], [-9.17, -4.42, 28.06], [-6.91, -2.86, 27.46], [-6.92, -5.85, 27.21], [-4.61, -4.13, 26.48], [-1.58, -1.38, 39.06], [-7.66, -1.39, 39.07], [-4.61, -1.38, 37.79], [-6.89, -14.77, 36.66], [-2.34, -2.87, 36.66], [-9.17, -1.38, 35.8], [-6.02, -1.39, 34.34], [-3.22, -1.37, 34.34], [-9.18, -1.38, 32.92], [-2.34, -2.87, 31.98], [-6.9, -14.76, 31.98], [-4.62, -1.37, 31.03], [-1.47, -1.33, 29.66], [-7.77, -1.33, 29.65], [-4.62, -1.28, 28.02], [-6.9, -14.74, 27.24], [-2.33, -2.85, 27.48], [-9.19, -1.63, 26.39], [-10.69, -13.28, 39.06], [-7.66, -13.28, 39.07], [-4.61, -13.27, 37.79], [-11.45, -11.79, 36.66], [-11.45, -14.77, 36.66], [-9.17, -13.28, 35.8], [-6.02, -13.29, 34.34], [-12.33, -13.27, 34.34], [-9.18, -13.28, 32.92], [-11.45, -14.76, 31.98], [-11.45, -11.79, 31.98], [-4.62, -13.29, 31.06], [-10.59, -13.32, 29.6], [-7.76, -13.3, 29.6], [-4.62, -13.42, 28.16], [-11.6, -11.79, 27.34], [-11.46, -14.75, 27.24], [-9.17, -12.7, 26.43], [-6.14, -10.31, 39.06], [-12.22, -10.31, 39.07], [-9.17, -10.3, 37.79], [-6.89, -8.82, 36.66], [-6.9, -11.79, 36.66], [-4.62, -10.31, 35.8], [-10.58, -10.31, 34.34], [-7.77, -10.29, 34.34], [-4.62, -10.3, 32.92], [-6.9, -11.79, 31.98], [-6.9, -8.82, 31.98], [-9.17, -10.3, 31.08], [-6.01, -10.28, 29.66], [-3.23, -10.3, 29.67], [-9.17, -10.27, 28.13], [-6.76, -8.84, 27.29], [-6.75, -11.77, 27.34], [-4.61, -10.32, 26.27]], "relaxed_positions_A": [[-4.55, -7.93, 7.87], [-4.56, -3.01, 7.01], [-6.83, -3.69, 8.43], [-6.83, -6.56, 8.57], [-6.83, -7.45, 11.23], [-6.83, -2.8, 11.14], [-9.11, -3.7, 12.48], [-9.11, -6.49, 12.48], [-4.55, -7.42, 15.11], [-4.55, -2.77, 15.11], [-6.83, -3.7, 16.43], [-6.83, -6.49, 16.43], [-6.83, -7.42, 19.06], [-6.83, -2.77, 19.06], [-9.11, -3.8, 20.26], [-9.11, -6.57, 20.45], [-4.55, -7.41, 22.99], [-4.5, -2.58, 22.94], [-6.76, -3.59, 24.34], [-6.76, -6.44, 24.43], [-9.11, -7.93, 7.87], [-9.11, -3.01, 7.01], [-2.28, -3.69, 8.43], [-2.27, -6.56, 8.57], [-11.39, -7.45, 11.23], [-2.28, -2.8, 11.14], [-4.55, -3.7, 12.48], [-4.55, -6.49, 12.48], [-9.11, -7.42, 15.11], [-9.11, -2.77, 15.11], [-2.28, -3.7, 16.43], [-2.28, -6.49, 16.43], [-2.28, -7.42, 19.06], [-2.28, -2.77, 19.06], [-4.55, -3.65, 20.38], [-4.56, -6.45, 20.38], [-9.13, -7.41, 23.17], [-9.06, -2.89, 22.86], [-2.24, -3.49, 24.42], [-2.36, -6.34, 24.4], [-9.11, -0.5, 7.87], [-4.56, -10.45, 7.01], [-6.83, -11.12, 8.43], [-6.83, -13.99, 8.57], [-2.28, -0.02, 11.23], [-6.83, -10.24, 11.14], [-9.11, -11.13, 12.48], [-9.11, -13.93, 12.48], [-4.55, -14.85, 15.11], [-4.55, -10.21, 15.11], [-6.83, -11.13, 16.43], [-6.83, -13.93, 16.43], [-6.83, -14.85, 19.06], [-6.83, -10.21, 19.06], [-9.11, -11.15, 20.34], [-9.11, -13.93, 20.45], [-9.14, -0.12, 23.0], [-4.55, -10.2, 22.81], [-6.85, -10.99, 24.35], [-6.7, -13.91, 24.52], [-4.55, -0.5, 7.87], [-9.11, -10.45, 7.01], [-11.39, -11.12, 8.43], [-11.38, -13.99, 8.57], [-6.83, -0.02, 11.23], [-11.39, -10.24, 11.14], [-4.55, -11.13, 12.48], [-4.55, -13.93, 12.48], [-9.11, -14.85, 15.11], [-9.11, -10.21, 15.11], [-11.39, -11.13, 16.43], [-11.39, -13.93, 16.43], [-11.39, -14.85, 19.06], [-11.39, -10.21, 19.06], [-4.55, -11.2, 20.26], [-4.56, -13.97, 20.4], [-9.13, -14.66, 23.17], [-9.13, -10.2, 22.94], [-11.39, -11.01, 24.4], [-11.59, -13.93, 24.51], [-10.69, -7.37, 39.17], [-7.66, -7.37, 39.17], [-4.62, -7.36, 37.89], [-2.34, -5.88, 36.77], [-11.45, -8.85, 36.76], [-9.17, -7.37, 35.91], [-6.03, -7.37, 34.45], [-3.22, -7.35, 34.45], [-9.18, -7.36, 33.02], [-11.45, -8.85, 32.09], [-2.35, -5.87, 32.08], [-4.62, -7.36, 31.16], [-10.59, -7.3, 29.7], [-7.76, -7.3, 29.69], [-4.62, -7.24, 28.24], [-2.36, -5.89, 27.26], [-11.59, -8.91, 27.45], [-9.2, -7.89, 26.46], [-6.14, -4.39, 39.17], [-3.11, -4.39, 39.17], [-9.17, -4.38, 37.89], [-6.89, -2.9, 36.77], [-6.9, -5.88, 36.76], [-4.62, -4.39, 35.91], [-1.47, -4.4, 34.45], [-7.77, -4.38, 34.45], [-4.62, -4.39, 33.02], [-6.9, -5.87, 32.09], [-6.9, -2.9, 32.08], [-9.18, -4.42, 31.13], [-6.02, -4.46, 29.76], [-3.22, -4.47, 29.75], [-9.18, -4.5, 28.12], [-6.9, -2.91, 27.6], [-6.88, -5.88, 27.28], [-4.64, -4.11, 26.46], [-1.59, -1.42, 39.17], [-7.66, -1.42, 39.17], [-4.62, -1.41, 37.89], [-6.89, -14.8, 36.77], [-2.34, -2.9, 36.76], [-9.17, -1.42, 35.91], [-6.03, -1.42, 34.45], [-3.22, -1.4, 34.45], [-9.18, -1.42, 33.02], [-2.35, -2.9, 32.09], [-6.9, -14.8, 32.08], [-4.62, -1.38, 31.12], [-1.47, -1.35, 29.75], [-7.78, -1.34, 29.74], [-4.63, -1.25, 28.05], [-6.84, -14.76, 27.3], [-2.34, -2.87, 27.6], [-9.23, -1.73, 26.4], [-10.69, -13.32, 39.17], [-7.66, -13.32, 39.17], [-4.62, -13.31, 37.89], [-11.45, -11.83, 36.77], [-11.45, -14.8, 36.76], [-9.17, -13.31, 35.91], [-6.03, -13.32, 34.45], [-12.33, -13.3, 34.45], [-9.18, -13.31, 33.02], [-11.45, -14.8, 32.09], [-11.45, -11.82, 32.08], [-4.62, -13.31, 31.17], [-10.59, -13.37, 29.7], [-7.76, -13.35, 29.7], [-4.62, -13.43, 28.28], [-11.61, -11.78, 27.46], [-11.52, -14.77, 27.28], [-9.18, -12.61, 26.53], [-6.14, -10.34, 39.17], [-12.22, -10.34, 39.17], [-9.17, -10.33, 37.89], [-6.89, -8.85, 36.77], [-6.9, -11.83, 36.76], [-4.62, -10.34, 35.91], [-10.58, -10.35, 34.45], [-7.77, -10.33, 34.45], [-4.62, -10.34, 33.02], [-6.9, -11.82, 32.09], [-6.9, -8.85, 32.08], [-9.18, -10.34, 31.18], [-6.02, -10.32, 29.78], [-3.23, -10.32, 29.79], [-9.17, -10.27, 28.24], [-6.77, -8.89, 27.43], [-6.74, -11.77, 27.44], [-4.61, -10.33, 26.33]], "largest_force_eV_per_A": 0.067}, "run_times": ["structure search with the learned potential PET-MAD and D3 (170 atoms): 416 s on 16 vCPUs (AMD EPYC).", "r²SCAN+rVV10 potentials and edges of a bulk crystal in our DFT code (4 atoms): 13 s on 16 vCPUs (AMD EPYC).", "HSE06 band edges of a bulk crystal in our DFT code (4 atoms): 11 s on 16 vCPUs (AMD EPYC).", "r²SCAN+rVV10 relaxation of a slab in our DFT code, 5 runs (80 to 170 atoms): 62 to 959 s each on 16 vCPUs (AMD EPYC, Intel Xeon).", "r²SCAN+rVV10 single point of a slab in our DFT code, 5 runs (80 to 170 atoms): 72 to 506 s each on 16 vCPUs (AMD EPYC, Intel Xeon)."]}